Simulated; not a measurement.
{"material": "I-42d AgInSe₂(101) on Fm-3m Mg₂Si(110)", "family": "junctions of semiconductors and insulators", "design": {"substrate": "Mg2Si", "film": "AgInSe2", "fit": 1}, "method": "One abrupt interface between two stoichiometric slabs in vacuum, at 0 K, with the film strained to the substrate. Each crystal was relaxed beforehand in r²SCAN+rVV10 in VASP. The learned potential PET-MAD ranked its faces and endings, and with D3 chose the arrangement, and but for a ferromagnet set the film's thinning and inner displacements and each slab's far face, which DFT holds as they are. r²SCAN+rVV10 in our DFT code (PAW, 480 eV, dipole correction) relaxed up to 6 Å on each side of the interface, and the same atoms of each slab alone, for up to three pairs of endings. The values are those of the pair with the highest work of separation less what its two cuts cost in the potential. Band edges are those of the unstrained bulk crystals in HSE06, plus any spin–orbit shift from r²SCAN in VASP, lined up by the atoms' potentials in each slab's middle, and followed to the interface along any field there.", "check_against_measurements": {"summary": "The valence offsets were compared with published measurements on 103 pairs, whatever face was measured, and the conduction offsets on 40, many of them derived from measured gaps. They were 0.91 and 0.93 eV off (root mean square). Half of the valence offsets were within 0.38 eV, but 19 missed by over 1 eV, and the worst by 3.9 eV. Sorted afterwards, those with a face that is said to be made neutral by a partly filled plane, or with a warning of a field, did no better than predicting no change, and those with a gap of over 6 eV were about 1.2 eV off. The work and the dipole are unchecked. About a fifth of the library was added after this comparison: most of its magnets, ordered alloys and semimetals, every crystal of over 24 atoms, and those with Pr, Nd or a noble gas.", "properties": {"valence offset": {"bar": "missed, with a mean error in a change of 0.92 eV, against a bar of 0.35 and 1.76 for predicting no change", "least_change_taken_as_resolved": "0.95 eV"}, "conduction offset": {"bar": "missed, with a mean error in a change of 0.70 eV, against a bar of 0.35 and 1.42 for predicting no change", "least_change_taken_as_resolved": "0.95 eV"}}}, "known_limit": "Where a line on other endings gives only their values, their warnings weren't printed. Such an ending may have a field, charge in its bands, next to no gap or rearranged atoms, as about half of those in a test of junctions did. Our DFT code often warns that a k-mesh, which is shifted off Γ, lacks the crystal's symmetry. For 107 bulk crystals with that warning, the HSE06 gaps were within 0.1 eV of VASP's. Its effect on the slabs is untested.", "warnings": ["Nothing tests whether the two crystals would react, or whether this interface could be grown. Other faces, endings or oxygen contents can give very different values."], "caution": "Some of these results are doubtful; see the notes after them.", "substrate": {"formula": "Mg2Si", "space_group": "Fm-3m", "lattice_lengths_A": [6.322, 6.322, 6.322], "face": "(110)", "cells_in_the_ending": 1, "outer_planes_before_relaxing": "Mg₂Si, Mg₂Si at 2.2 Å", "hse06_gap_eV": 0.54, "spin_orbit_coupling_included": false, "bare_ionisation_energy_eV": 4.21, "bare_electron_affinity_eV": 3.67}, "film": {"formula": "AgInSe2", "space_group": "I-42d", "lattice_lengths_A": [6.128, 6.128, 11.779], "face": "(101)", "cells_in_the_ending": 1, "outer_planes_before_relaxing": "Se, In at 0.7 Å, Se at 1.3 Å, In at 2.0 Å", "hse06_gap_eV": 0.88, "spin_orbit_coupling_included": true, "bare_ionisation_energy_eV": 6.0, "bare_electron_affinity_eV": 5.12}, "fit": "2 cells of AgInSe₂(101) on 3 of Mg₂Si(110), with [010] along [001], in 84.8 Å² and 170 atoms; the film is strained by +3.2% and +1.0% in the plane and −2.7% along its normal", "values": {"valence_offset_eV": -0.97, "conduction_offset_eV": -0.63, "work_of_separation_J_per_m2": 1.0, "shortest_distance_across_A": 2.39, "interface_dipole_eV": 0.82, "alignment": "a broken gap (type III), with the lower conduction edge in AgInSe₂ and the higher valence edge in Mg₂Si"}, "standard_errors": {"work_of_separation_J_per_m2": 0.02, "valence_offset_eV": 0.22, "conduction_offset_eV": 0.22, "interface_dipole_eV": 0.01, "shortest_distance_across_A": 0.01}, "definitions": {"valence_offset_eV": "The film's valence edge less the substrate's.", "conduction_offset_eV": "The film's conduction edge less the substrate's.", "work_of_separation_J_per_m2": "The energy to part the interface into two relaxed slabs, with the film still strained.", "shortest_distance_across_A": "The shortest distance between an atom of the substrate and one of the film.", "interface_dipole_eV": "How far joining raises the film's levels against the substrate's, from where a common vacuum level puts them.", "standard_errors": "Rough allowances for tied endings, a field in a slab or charge in r²SCAN's bands. They aren't statistical, and leave out the method's own error."}, "search": ["the learned potential PET-MAD, with D3's dispersion, relaxed 32 placings of 2 pairs of endings, and has a work of separation of 1.08 J/m² for this one", "Mg₂Si ends, before relaxing and in one cell of its face, in Mg₂Si, Mg₂Si at 2.2 Å", "AgInSe₂ ends, before relaxing and in one cell of its face, in Se, In at 0.7 Å, Se at 1.3 Å, In at 2.0 Å"], "other_endings": ["in the same DFT with AgInSe₂ ending in Ag, Se at 0.7 Å, Ag at 1.4 Å, Se at 2.1 Å, which ranks 0.03 J/m² behind: valence offset −0.81 eV, conduction offset −0.47 eV, dipole +0.84 eV and work of separation 0.96 J/m²", "another pair of endings ties with the first, in this ranking or in the potential's alone, so its values could have come first"], "bonding": "shortest distance across 2.39 Å (Se–Si, the film's atom first); contacts within 1.17 times their covalent radii and 0.7 Å of both atoms' shortest: Se–Si 1.2 per nm² at 2.39 Å, In–Si 1.2 per nm² at 2.58 Å, Se–Mg 7.1 per nm² at 2.64–3.01 Å, In–Mg 3.5 per nm² at 2.97–3.27 Å", "structure": {"cell_A": [[0.0, 6.322, 0.0], [-13.411, 0.0, 0.0], [0.0, 0.0, 60.48]], "symbols": "Mg Mg Si Mg Mg Si Mg Mg Si Mg Mg Si Mg Mg Si Mg Mg Si Mg Mg Si Mg Mg Si Mg Mg Si Mg Mg Si Mg Mg Si Mg Mg Si Mg Mg Si Mg Mg Si Mg Mg Si Mg Mg Si Mg Mg Si Mg Mg Si Mg Mg Si Mg Mg Si Mg Mg Si Mg Mg Si Mg Mg Si Mg Mg Si Mg Mg Si Mg Mg Si Mg Mg Si Mg Mg Si Mg Mg Si Mg Mg Si Ag Se Ag Se In Se In Se Ag Se Ag Se In Se In Se Ag Se Ag Se In Se In Se Ag Se Ag Se In Se In Se Ag Se Ag Se In Se In Se Ag Se Ag Se In Se In Se Ag Se Ag Se In Se In Se Ag Se Ag Se In Se In Se Ag Se Ag Se In Se In Se Ag Se Ag Se In Se In Se", "substrate_atoms": 90, "positions_from_the_learned_potential_A": [[-8.94, 4.61, 6.76], [-8.94, 1.7, 6.76], [-6.71, 3.16, 6.64], [-6.7, 1.61, 8.88], [-6.7, 4.72, 8.88], [-8.94, 0.0, 8.86], [-8.94, 4.74, 11.13], [-8.94, 1.58, 11.13], [-6.71, 3.16, 11.13], [-6.71, 1.58, 13.37], [-6.71, 4.74, 13.37], [-8.94, 0.0, 13.37], [-8.94, 4.74, 15.6], [-8.94, 1.58, 15.6], [-6.71, 3.16, 15.6], [-6.71, 1.58, 17.84], [-6.71, 4.74, 17.84], [-8.94, 0.0, 17.84], [-8.94, 4.74, 20.07], [-8.94, 1.58, 20.07], [-6.71, 3.16, 20.07], [-6.7, 1.57, 22.31], [-6.72, 4.72, 22.35], [-8.93, 0.0, 22.32], [-9.01, 4.78, 24.64], [-8.93, 1.68, 24.52], [-6.69, 3.13, 24.61], [-6.57, 1.65, 27.02], [-6.68, 4.82, 26.73], [-8.73, 0.15, 26.73], [-4.47, 4.61, 6.76], [-4.47, 1.7, 6.76], [-2.24, 3.16, 6.64], [-2.23, 1.61, 8.88], [-2.23, 4.72, 8.88], [-4.47, 0.0, 8.86], [-4.47, 4.74, 11.13], [-4.47, 1.58, 11.13], [-2.24, 3.16, 11.13], [-2.24, 1.58, 13.37], [-2.24, 4.74, 13.37], [-4.47, 0.0, 13.37], [-4.47, 4.74, 15.6], [-4.47, 1.58, 15.6], [-2.24, 3.16, 15.6], [-2.24, 1.58, 17.84], [-2.24, 4.74, 17.84], [-4.47, 0.0, 17.84], [-4.47, 4.74, 20.07], [-4.47, 1.58, 20.07], [-2.24, 3.16, 20.07], [-2.25, 1.56, 22.27], [-2.24, 4.73, 22.29], [-4.49, 6.31, 22.3], [-4.45, 4.71, 24.53], [-4.46, 1.59, 24.51], [-2.25, 3.13, 24.49], [-2.18, 1.56, 26.8], [-2.07, 4.79, 26.63], [-4.41, 6.31, 26.71], [-0.0, 4.61, 6.76], [-0.0, 1.7, 6.76], [-11.18, 3.16, 6.64], [-11.17, 1.61, 8.88], [-11.17, 4.72, 8.88], [-13.41, 0.0, 8.86], [0.0, 4.74, 11.13], [0.0, 1.58, 11.13], [-11.18, 3.16, 11.13], [-11.18, 1.58, 13.37], [-11.18, 4.74, 13.37], [0.0, 0.0, 13.37], [0.0, 4.74, 15.6], [0.0, 1.58, 15.6], [-11.18, 3.16, 15.6], [-11.18, 1.58, 17.84], [-11.18, 4.74, 17.84], [0.0, 0.0, 17.84], [0.0, 4.74, 20.07], [0.0, 1.58, 20.07], [-11.18, 3.16, 20.07], [-11.17, 1.58, 22.31], [-11.16, 4.75, 22.29], [-13.41, 0.0, 22.21], [-13.4, 4.79, 24.42], [-0.04, 1.59, 24.43], [-11.19, 3.21, 24.54], [-11.2, 1.34, 26.45], [-11.72, 4.44, 27.11], [-0.03, 0.03, 26.52], [-7.2, 1.5, 53.14], [-12.44, 2.79, 53.84], [-11.1, 4.43, 52.39], [-8.55, 3.35, 52.17], [-13.12, 1.69, 51.64], [-11.11, 0.16, 50.85], [-9.02, 1.61, 50.25], [-7.07, 0.02, 49.58], [-11.74, 4.72, 48.94], [-9.72, 3.14, 48.26], [-7.7, 4.72, 47.58], [-12.33, 0.04, 46.93], [-10.34, 1.59, 46.26], [-8.29, 0.09, 45.61], [-12.95, 4.75, 44.98], [-10.96, 3.2, 44.3], [-8.88, 4.72, 43.65], [-0.16, 6.3, 42.97], [-11.55, 1.56, 42.28], [-9.47, 0.04, 41.64], [-7.48, 1.59, 40.97], [-12.14, 3.25, 40.32], [-10.1, 4.75, 39.68], [-8.1, 3.2, 39.01], [-12.73, 1.55, 38.36], [-10.71, 6.3, 37.68], [-8.7, 1.56, 36.99], [-13.32, 3.2, 36.35], [-11.33, 4.75, 35.67], [-9.29, 3.25, 35.03], [-7.24, 4.75, 34.39], [-11.95, 0.03, 33.72], [-9.66, 1.25, 33.36], [-7.71, 6.22, 32.23], [-12.4, 4.63, 31.66], [-10.41, 2.94, 31.34], [-8.66, 4.58, 30.43], [-13.29, 0.16, 30.01], [-11.8, 2.22, 29.19], [-10.06, 5.94, 28.61], [-0.49, 4.66, 53.14], [-5.73, 5.95, 53.84], [-4.39, 1.27, 52.39], [-1.85, 0.19, 52.17], [-6.42, 4.85, 51.64], [-4.41, 3.32, 50.85], [-2.31, 4.78, 50.25], [-0.37, 3.18, 49.58], [-5.03, 1.55, 48.94], [-3.01, 6.3, 48.26], [-1.0, 1.56, 47.58], [-5.63, 3.2, 46.93], [-3.63, 4.75, 46.26], [-1.59, 3.25, 45.61], [-6.25, 1.59, 44.98], [-4.25, 0.03, 44.3], [-2.17, 1.55, 43.65], [-6.86, 3.14, 42.97], [-4.85, 4.72, 42.28], [-2.77, 3.2, 41.64], [-0.77, 4.75, 40.97], [-5.44, 0.09, 40.32], [-3.39, 1.59, 39.68], [-1.4, 0.03, 39.01], [-6.02, 4.72, 38.36], [-4.0, 3.14, 37.68], [-1.99, 4.72, 36.99], [-6.62, 0.04, 36.35], [-4.62, 1.59, 35.67], [-2.58, 0.09, 35.03], [-0.54, 1.59, 34.39], [-5.25, 3.2, 33.72], [-3.22, 4.76, 33.1], [-1.17, 3.25, 32.49], [-6.04, 1.96, 31.49], [-4.07, 0.12, 31.18], [-1.89, 1.48, 30.78], [-6.54, 3.42, 29.14], [-4.3, 5.08, 28.99], [-2.31, 3.27, 28.79]], "relaxed_positions_A": [[-8.94, 4.61, 6.76], [-8.94, 1.7, 6.76], [-6.71, 3.16, 6.64], [-6.7, 1.61, 8.88], [-6.7, 4.72, 8.88], [-8.94, 0.0, 8.86], [-8.94, 4.74, 11.13], [-8.94, 1.58, 11.13], [-6.71, 3.16, 11.13], [-6.71, 1.58, 13.37], [-6.71, 4.74, 13.37], [-8.94, 0.0, 13.37], [-8.94, 4.74, 15.6], [-8.94, 1.58, 15.6], [-6.71, 3.16, 15.6], [-6.71, 1.58, 17.84], [-6.71, 4.74, 17.84], [-8.94, 0.0, 17.84], [-8.94, 4.74, 20.07], [-8.94, 1.58, 20.07], [-6.71, 3.16, 20.07], [-6.69, 1.57, 22.32], [-6.72, 4.73, 22.35], [-8.93, 0.01, 22.34], [-9.0, 4.79, 24.66], [-8.93, 1.69, 24.51], [-6.69, 3.13, 24.64], [-6.55, 1.68, 27.06], [-6.68, 4.84, 26.74], [-8.71, 0.18, 26.76], [-4.47, 4.61, 6.76], [-4.47, 1.7, 6.76], [-2.24, 3.16, 6.64], [-2.23, 1.61, 8.88], [-2.23, 4.72, 8.88], [-4.47, 0.0, 8.86], [-4.47, 4.74, 11.13], [-4.47, 1.58, 11.13], [-2.24, 3.16, 11.13], [-2.24, 1.58, 13.37], [-2.24, 4.74, 13.37], [-4.47, 0.0, 13.37], [-4.47, 4.74, 15.6], [-4.47, 1.58, 15.6], [-2.24, 3.16, 15.6], [-2.24, 1.58, 17.84], [-2.24, 4.74, 17.84], [-4.47, 0.0, 17.84], [-4.47, 4.74, 20.07], [-4.47, 1.58, 20.07], [-2.24, 3.16, 20.07], [-2.25, 1.57, 22.29], [-2.24, 4.74, 22.3], [-4.48, 6.31, 22.32], [-4.44, 4.7, 24.55], [-4.46, 1.59, 24.53], [-2.24, 3.13, 24.53], [-2.18, 1.56, 26.83], [-2.06, 4.79, 26.67], [-4.41, 6.31, 26.75], [-0.0, 4.61, 6.76], [-0.0, 1.7, 6.76], [-11.18, 3.16, 6.64], [-11.17, 1.61, 8.88], [-11.17, 4.72, 8.88], [-13.41, 0.0, 8.86], [0.0, 4.74, 11.13], [0.0, 1.58, 11.13], [-11.18, 3.16, 11.13], [-11.18, 1.58, 13.37], [-11.18, 4.74, 13.37], [0.0, 0.0, 13.37], [0.0, 4.74, 15.6], [0.0, 1.58, 15.6], [-11.18, 3.16, 15.6], [-11.18, 1.58, 17.84], [-11.18, 4.74, 17.84], [0.0, 0.0, 17.84], [0.0, 4.74, 20.07], [0.0, 1.58, 20.07], [-11.18, 3.16, 20.07], [-11.17, 1.58, 22.32], [-11.16, 4.75, 22.3], [-13.41, 0.0, 22.22], [-13.4, 4.79, 24.44], [-0.05, 1.57, 24.45], [-11.19, 3.21, 24.57], [-11.18, 1.3, 26.42], [-11.72, 4.4, 27.11], [-0.02, 0.02, 26.57], [-7.21, 1.49, 53.2], [-12.45, 2.78, 53.9], [-11.11, 4.42, 52.45], [-8.56, 3.34, 52.23], [-13.13, 1.68, 51.69], [-11.13, 0.15, 50.91], [-9.03, 1.61, 50.31], [-7.09, 0.01, 49.63], [-11.75, 4.71, 49.0], [-9.73, 3.13, 48.32], [-7.72, 4.71, 47.63], [-12.34, 0.03, 46.99], [-10.35, 1.58, 46.32], [-8.31, 0.08, 45.67], [-12.97, 4.74, 45.03], [-10.97, 3.19, 44.36], [-8.89, 4.71, 43.71], [-0.17, 6.29, 43.03], [-11.56, 1.55, 42.34], [-9.49, 0.03, 41.7], [-7.49, 1.58, 41.02], [-12.15, 3.24, 40.38], [-10.11, 4.74, 39.74], [-8.11, 3.19, 39.07], [-12.74, 1.55, 38.42], [-10.72, 6.29, 37.74], [-8.71, 1.55, 37.05], [-13.34, 3.19, 36.41], [-11.34, 4.74, 35.73], [-9.3, 3.24, 35.09], [-7.25, 4.74, 34.45], [-11.96, 0.03, 33.77], [-9.69, 1.26, 33.35], [-7.72, 6.21, 32.3], [-12.4, 4.62, 31.73], [-10.43, 2.94, 31.37], [-8.68, 4.6, 30.48], [-13.32, 0.13, 30.08], [-11.79, 2.14, 29.19], [-10.07, 5.91, 28.63], [-0.51, 4.65, 53.2], [-5.75, 5.94, 53.9], [-4.41, 1.26, 52.45], [-1.86, 0.18, 52.23], [-6.43, 4.84, 51.69], [-4.42, 3.31, 50.91], [-2.32, 4.77, 50.31], [-0.38, 3.17, 49.63], [-5.04, 1.55, 49.0], [-3.02, 6.29, 48.32], [-1.01, 1.55, 47.63], [-5.64, 3.19, 46.99], [-3.64, 4.74, 46.32], [-1.6, 3.24, 45.67], [-6.26, 1.58, 45.03], [-4.27, 0.03, 44.36], [-2.19, 1.55, 43.71], [-6.87, 3.13, 43.03], [-4.86, 4.71, 42.34], [-2.78, 3.19, 41.7], [-0.79, 4.74, 41.02], [-5.45, 0.08, 40.38], [-3.4, 1.58, 39.74], [-1.41, 0.03, 39.07], [-6.03, 4.71, 38.42], [-4.02, 3.13, 37.74], [-2.0, 4.71, 37.05], [-6.63, 0.03, 36.41], [-4.64, 1.58, 35.73], [-2.59, 0.08, 35.09], [-0.55, 1.58, 34.45], [-5.26, 3.19, 33.77], [-3.24, 4.76, 33.12], [-1.18, 3.25, 32.57], [-6.02, 1.96, 31.51], [-4.06, 0.12, 31.23], [-1.9, 1.5, 30.8], [-6.55, 3.45, 29.22], [-4.32, 5.09, 29.02], [-2.34, 3.27, 28.83]], "largest_force_eV_per_A": 0.014}, "notes_on_the_results": {"warnings": ["In r²SCAN's narrower gaps the two crystals' bands overlap, so charge that passes between them may make the offsets too small."]}, "run_times": ["structure search with the learned potential PET-MAD and D3 (170 atoms): 319 s on 16 vCPUs (AMD EPYC).", "r²SCAN+rVV10 potentials and edges of a bulk crystal in our DFT code, 2 runs (3 to 8 atoms): 5 to 7 s each on 16 vCPUs (AMD EPYC).", "HSE06 band edges of a bulk crystal in our DFT code, 2 runs (3 to 8 atoms): 7 to 14 s each on 16 vCPUs (AMD EPYC).", "r²SCAN+rVV10 relaxation of a slab in our DFT code, 5 runs (80 to 170 atoms): 45 to 1,316 s each on 16 vCPUs (AMD EPYC, Intel Xeon).", "r²SCAN+rVV10 single point of a slab in our DFT code, 5 runs (80 to 170 atoms): 54 to 674 s each on 16 vCPUs (AMD EPYC, Intel Xeon)."]}